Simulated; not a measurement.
{"reaction": "NbHCp2 + SiH2Cl2 → NbH(SiH2Cl)Cp2Cl", "what": "Oxidative addition in the gas: the metal inserts into the Si–Cl bond of SiH2Cl2.", "abbreviations": {"Cp": "cyclopentadienyl, C5H5"}, "about": "One reaction of two uncharged molecules in the gas. The first is a precursor for atomic layer or chemical vapour deposition, a fragment of one or the product of its earlier exchanges, and the other a co-reactant, etchant, by-product or radical that it may meet. Such reactions run where doses overlap, and are only analogues of those on a surface. The reaction was listed by rule, so the same pair may react faster in another way, and its molecules may never have been made. Each is taken as a monomer, though some, such as BH3 and many of Al's, dimerise. Formulas show which atoms are joined, and no multiple bonds.", "method": {"program": "PySCF 2.15.1, in Gaussian basis sets with density fitting. Elements beyond Kr have scalar-relativistic core potentials, and lighter ones no relativity.", "search": "The learned potential OrbMol-v2 searched each molecule's shapes, conformers and spins. It sought the path from random guesses with the bonds half made, and by drawing the free molecules together, and followed each saddle down on both sides. Isomers of one complex are taken to interconvert freely.", "structures": "The lowest few forms of each molecule and the lowest path's saddles were relaxed in ωB97X-D3(BJ), in def2-TZVP with def2-SVP on C and H. So were that path's intermediates, and the reactants' complex and the deepest one where the potential binds them by over 34 kJ/mol, in one whole spin. That functional also gave the harmonic vibrations (by finite differences), the dipoles, the Mayer bond orders and the Hirshfeld charges, whose free atoms are spherical, spin-restricted Hartree–Fock ones.", "energies": "Single points on those structures in def2-TZVPD, with no counterpoise correction. ωB97M-V is the main method, and each molecule has the spin that is lowest in it. Open shells are unrestricted, and so is a singlet saddle, pair's complex or molecule with a partly filled d shell, where ωB97X-D3(BJ) finds that lower. Those states were tested for stability only in that functional, from which the others start. The d⁰ molecules of Cr, Ru and Os were tested too, unless a doubt says otherwise, but are taken as open shells only where all four functionals prefer that by 8 kJ/mol or more, since exact exchange favours it. Other singlet molecules are restricted and untested. r²SCAN has no exact exchange, and usually puts barriers too low. Spin–orbit coupling is left out, but for the levels of free O, OH and halogen atoms, which are from separate first-order PBE0 runs in our DFT code.", "thermal_terms": "Ideal gases at 1 bar, of rigid rotors with unscaled harmonic vibrations, each in one conformer. The entropy of modes under about 100 cm⁻¹ is damped by Grimme's formula. All the methods share these terms.", "rates": "Transition-state theory from the free reactants over each saddle, with Eckart's tunnelling. That is in series with their meeting, as hard spheres 5 Å across, and with the products' parting, by detailed balance with such a meeting (or for a single product, with its falling apart at kT/h). They're forward rates, in the limit of high pressure, with any complex in a steady state. An error of 10 kJ/mol changes one eightfold at 300 °C. The shared entropies' error can be tenfold too, and isn't in the spread."}, "known_errors": ["Against measurements on small molecules, ωB97M-V missed three of our five marks. Its reaction enthalpies are off by 7 kJ/mol on average (8%) in 27 cases with no transition metal, which passed, and by 20 (24%) in 14 with one, which missed. Its 16 rates of abstraction are off threefold on average, which passed. Its 12 other rates are off twentyfold, and their changes between like cases by 106%, which missed. The worst are its only two of transition metals: Ti(NMe2)4 with NH3 is ten million times too slow, for no known reason, and Fe(CO)4 with H2, which changes spin, 20,000 times too fast. Its 20 activation energies are off by 7 kJ/mol (42%), which missed. In that order CCSD(T), which lacks that Ti case, is off by 6%, 16%, elevenfold, eightfold and 21%. Four more cases have no calculated rate. Nearly all the rates are of silanes and germanes, and none is of Mo, W, Ru, Rh or Ir, nor of an exchange between centres, a silylation, an addition to an oxo or a transfer of O.", "In 47 random cases with a rate, most of them small, a separate search from other random starts gave one over ten times higher in 1 (2%), by 300,000 times, and over ten times lower in 2.", "DFT refines only the potential's lowest saddle for a stage, unless that fails. "], "molecules": {"NbHCp2": {"spin": "triplet", "other_spins_over_it_kJ_mol": {"singlet, as one determinant that mixes spins (⟨S²⟩ is 1.00 in ωB97M-V), so the pure spin's gap can be twice this": {"ωB97M-V": 26.4, "PW6B95-D3(BJ)": 23.9, "PBE0-D3(BJ)": 23.8, "r²SCAN-D4": 21.6}}, "charges_e": ["Nb +0.39"], "dipole_D": 1.77, "symmetry_number": 2}, "SiH2Cl2": {"spin": "singlet", "reacting_bonds": ["Si–Cl 2.04 Å, order 1.18"], "charges_e": ["Si +0.35"], "dipole_D": 1.23, "symmetry_number": 2}, "NbH(SiH2Cl)Cp2Cl": {"search": "This form is from a further search, which started from a like molecule's form. It's 2 kJ/mol under the first search's in ωB97M-V, from which the path was sought.", "spin": "singlet", "reacting_bonds": ["Nb–Si 2.52 Å, order 0.88", "Nb–Cl 2.50 Å, order 0.89"], "charges_e": ["Nb +0.48"], "dipole_D": 4.51, "symmetry_number": 1}}, "the_parted_bond_in_the_product": "Si–Cl 4.27 Å, order 0.00", "reaction_enthalpy_at_298_K_kJ_mol": {"ωB97M-V": -124.2, "PW6B95-D3(BJ)": -149.2, "PBE0-D3(BJ)": -140.2, "r²SCAN-D4": -131.0, "range": "25.0 kJ/mol, 18% of their mean size", "signs": "agree"}, "of_which_zero_point_kJ_mol": 15.5, "reaction_entropy_at_298_K_J_mol_K": -206.3, "ωB97M-V_reaction_free_energy_at_1_bar_kJ_mol": {"100 °C": -47.0, "200 °C": -26.2, "300 °C": -5.5, "400 °C": 15.1}, "paths": [{"whole_spin": "singlet", "tries": 88, "path": "The lowest found. A lower one may exist.", "stages": [{"no_barrier": "On the potential the free reactants can fall together into the product with no barrier. ωB97X-D3(BJ) single points at 22 places on that approach, from +37 to -165 kJ/mol over those molecules in their lowest spins, show none over 4 kJ/mol, though one between two of them wouldn't show, and that functional and basis tend to bind more than ωB97M-V does."}]}, {"whole_spin": "triplet", "tries": 289, "path": "The lowest found, which DFT didn't confirm whole, so it has no rate. A lower one may exist.", "stages": [{"no_saddle_in_DFT": "The potential has one between the reactants' complex and the product. DFT converged one from it, but its descents didn't reach those minima.", "electronic_energy_of_the_potentials_saddle_over_the_free_reactants_kJ_mol": {"ωB97M-V": 135.5, "PW6B95-D3(BJ)": 110.9, "PBE0-D3(BJ)": 119.7, "r²SCAN-D4": 118.3, "range": "24.6 kJ/mol, 20% of their mean size", "signs": "agree"}}], "lowest_complexes_found": [{"what": "the reactants' complex", "enthalpy_over_the_free_reactants_at_298_K_kJ_mol": {"ωB97M-V": -20.9, "PW6B95-D3(BJ)": -22.1, "PBE0-D3(BJ)": -22.6, "r²SCAN-D4": -15.6, "range": "7.0 kJ/mol, 34% of their mean size", "signs": "agree"}, "entropy_at_298_K_J_mol_K": -148.1, "parting": ["Si–Cl 2.05 Å, order 1.11"], "forming": ["Nb–Si 3.98 Å, order 0.07", "Nb–Cl 3.77 Å, order 0.04"], "charge_on_the_first_reactants_atoms_e": 0.07, "spin_on_them": 1.97}]}], "rates": {"whole_spin": "singlet", "no_saddle": "The methods enter only by the reaction's free energy, so their agreement says nothing of the rate's error.", "°C": [100, 200, 300, 400], "log10_rate_constant_cm3_per_molecule_and_s": {"ωB97M-V": [-9.6, -9.5, -9.5, -9.5], "PW6B95-D3(BJ)": [-9.6, -9.5, -9.5, -9.4], "PBE0-D3(BJ)": [-9.6, -9.5, -9.5, -9.4], "r²SCAN-D4": [-9.6, -9.5, -9.5, -9.4], "range": [0.0, 0.0, 0.0, 0.1]}, "ωB97M-V_log10_chance_per_collision": [0.0, 0.0, 0.0, 0.0], "ωB97M-V_limited_at_300_°C_by": "the reactants' meeting, so this is only a ceiling, and the need to line up can make the real rate far lower"}, "doubts": ["A single product has to lose its energy in collisions, so at a reactor's low pressure the rate can be far lower, or the product may fall apart in another way.", "Some of these results are doubtful; see the notes after them."], "notes_on_the_results": {"doubts": ["The rate is the singlet path's, which the reactants in their lowest spins can reach only by a change of spin. That crossing wasn't calculated, and can make it far slower.", "In the product an atom bridges the metal and a Si (Si–H 1.79 Å, order 0.30), which its formula doesn't show."]}, "run_times": ["search over shapes, conformers and spins, with the learned potential OrbMol-v2, 2 runs (5 to 22 atoms): 13 to 306 s each on 4 vCPUs (AMD EPYC, Intel Xeon).", "ωB97X-D3(BJ) relaxations and vibrations, and single points in four functionals, in PySCF (22 atoms): 5,531 s on 8 vCPUs (AMD EPYC).", "ωB97X-D3(BJ) relaxations and vibrations, and single points in four functionals, in PySCF (5 atoms): 66 s on 4 vCPUs (AMD EPYC).", "search over shapes, conformers and spins, with the learned potential OrbMol-v2 (27 atoms): 143 s on 16 vCPUs (Intel Xeon).", "ωB97X-D3(BJ) relaxations and vibrations, and single points in four functionals, in PySCF, 3 runs (27 atoms): 3,373 to 7,825 s each on 16 vCPUs (Intel Xeon).", "search for a reaction's path, with the learned potential OrbMol-v2, 3 runs (27 atoms): 1,295 to 2,801 s each on 16 vCPUs (AMD EPYC, Intel Xeon).", "ωB97X-D3(BJ) single points along a path, in PySCF (27 atoms): 2,598 s on 16 vCPUs (AMD EPYC).", "ωB97X-D3(BJ) saddle search and vibrations, and single points in four functionals, in PySCF (27 atoms): 27,659 s on 16 vCPUs (AMD EPYC).", "ωB97X-D3(BJ) relaxation of a complex, its vibrations, and single points in four functionals, in PySCF (27 atoms): 11,975 s on 16 vCPUs (AMD EPYC)."]}